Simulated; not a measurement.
{"property": "local vibrational modes of a defect", "host": "orthorhombic Si₂N₂O", "formula": "Si2N2O", "defect": "N on a site of O", "symbol": "N_O", "charge": "0", "space_group_of_the_host": "Cmc2_1", "series": ["Local modes of an atom on a site of O in orthorhombic Si₂N₂O", "Local modes of N_O in orthorhombic Si₂N₂O, by charge", "Local modes of N_O(0) across hosts"], "method": "Every value is calculated by DFT, and not measured, in the plane-wave PAW program VASP 6.6.1, and is in the meta-GGA r²SCAN unless it's under another method's name. The cell has 80 sites, on the lattice of r²SCAN in our DFT code, with one mean-value k-point, a cutoff of 500 eV and the PAW files N_GW_new, O_GW_new and Si. Each run began with a rough one in PBEsol. The form and spin that it starts from were the lowest at this charge in HSE06, in a search of many sites, shapes and spins in our DFT code, on an earlier build, in which this charge is stable for some Fermi levels. That leaves out states whose carrier spreads into the host's bands. Such a search misses a lower form in about 4% of cases. r²SCAN relaxed that start, and moved the light atom (N#1) by ±0.02 Å along three axes. The other force constants began as the perfect supercell's in r²SCAN, with guessed springs for new bonds. Those that a local mode needs were then calculated, by further moves along it, until at least 95% of it lay along calculated moves. That analysis is by our own code. To compare methods, the screened hybrid HSE06 and the GGAs PBEsol and RPBE were each set to relax the defect in that cell, and to move one light atom there along its stiffest axis. All keep that one lattice. Each method's own would change its values. There is no dispersion term, spin–orbit coupling, temperature or zero-point expansion of the lattice.", "lab_check": "For modes of heavier atoms, r²SCAN passed a check against 45 measured lines in semiconductors, with none in an oxide. It found no mode for one. Its harmonic values of the rest were 2.0% off on average and 9% at worst, and its changes between defects in one host were 8% off, with the right sign in 269 of the 270 that were over 3%. HSE06 was about 2% off, and PBEsol and RPBE 3 to 4% too low. Over both H and heavier atoms, 45 isotope shifts were 4.6% off. Most of the measured lines were read in abstracts, reviews and tables, and no mode in a gap of the host's bands was among them.", "known_error": "In 95 defects in oxides, nitrides and other crystals with wide gaps, a cell of about twice this size changed local modes by 0.5% on average and 2.6% at most, but for one that relaxed otherwise. A 2×2×2 k-mesh changed those of about 120 defects by 0.2% on average and 3% at most. Harder PAW files at 950 eV changed 115 defects' modes by 0.5% on average and 7% at most. Moving every atom changed three defects' by at most 0.2%. A mode near a band's edge can count as local in one cell and not in another, and one can be missed if it's weakly localised, above all in a gap, or if it lies mostly on a displaced neighbour. Under 1,000 cm⁻¹ HSE06's values, which come from its forces, are now and then rough. ", "definitions": "A local mode here lies outside the perfect crystal's phonon bands (over 1% above their top, or in a gap and 2.5% clear of them), and has at least 30% of its kinetic energy on the light atoms and their neighbours. The defect's other atoms may have modes of their own, which are given apart, and only where they were calculated and lie over 2% above the bands. The point group is that of the atoms within about 3 Å of the defect, to 0.05 Å. Modes that it makes degenerate are given as one, at their mean, since the cell's shape and its k-points can split them, and can lower the point group too. Wavenumbers are harmonic unless they're called anharmonic, and are for each element's commonest isotope. Whether a mode shows in infrared absorption or Raman scattering isn't calculated. A light atom's force constants and own wavenumbers are with every other atom held, along its three principal axes, and aren't lines of a spectrum. Its quartiles are those of the wavenumbers among which its kinetic energy along that axis is shared once all atoms move. Inside the host's bands these are rough, since they rest mostly on the perfect crystal's force constants, and are no sharp lines. A small v is a vacancy.", "structure_in_r²SCAN": {"shape": "One N lies on a 2-fold site of O, with 2 Si at 1.69 Å.", "point_group": "Cs", "atoms_Å": {"N#1": "0.000 0.000 0.000", "Si#2": "1.615 -0.231 -0.439", "Si#3": "-1.616 -0.228 -0.439"}, "largest_force_left_eV/Å": 0.005}, "electrons_in_r²SCAN": {"net_spin_μB": 1, "moments_in_the_atoms'_spheres_μB": {"N#1": 0.56}, "least_gap_within_one_spin_at_the_k_point_eV": 1.52, "energies_of_other_net_spins_above_it_unrelaxed_eV": {"3 μB": 6.18}}, "top_of_the_host's_phonon_bands_in_r²SCAN": "1209 cm⁻¹, from the force constants of a perfect cell of 160 sites. Those lack the long-range field of the longest longitudinal optical waves, which may lie higher, or in a gap. Without that field a gap among the optical bands can also close, and a mode in it then isn't listed.", "local_modes": "In r²SCAN none was found about N#1, whose motion is shared among the host's own modes, or only weakly localised.", "light_atoms_in_r²SCAN": [{"atom": "N#1", "neighbours_Å": {"Si#3": 1.69, "Si#2": 1.69}, "angle_between_them_°": 146, "principal_axes": [{"axis": "-1.00 0.00 0.00", "force_constant_eV/Å²": 52.6, "own_wavenumber_cm⁻¹": 1011, "quartiles_cm⁻¹": [1060, 1110, 1110]}, {"axis": "0.00 0.80 0.60", "force_constant_eV/Å²": 8.82, "own_wavenumber_cm⁻¹": 414, "quartiles_cm⁻¹": [280, 360, 450]}, {"axis": "0.00 0.60 -0.80", "force_constant_eV/Å²": 6.32, "own_wavenumber_cm⁻¹": 350, "quartiles_cm⁻¹": [260, 310, 390]}]}], "own_wavenumber_of_N#1_along_its_stiffest_axis": {"by_method_cm⁻¹": {"r²SCAN": 1011, "HSE06": 1007, "PBEsol": 1013, "RPBE": 996}, "methods'_range_as_%_of_their_mean": 1.7}, "bonds_by_method_Å": {"mean from N#1 to Si#3 and Si#2": {"r²SCAN": 1.69, "HSE06": 1.694, "PBEsol": 1.682, "RPBE": 1.69}}, "host_crystal": {"primitive_cell_Å": ["0.0000 0.0000 4.8559", "4.4423 2.7505 0.0000", "-4.4423 2.7505 0.0000"], "supercell_matrices": {"80 sites": [[0, 2, 0], [1, -1, -2], [-2, 1, 0]]}}, "run_times": ["r²SCAN relaxation, force constants and local modes, in VASP, in the small cell (80 atoms): 872 s on 16 vCPUs (AMD EPYC).", "HSE06 relaxation and displacements, in VASP, in the small cell (80 atoms): 1,511 s on 32 vCPUs (AMD EPYC).", "PBEsol relaxation and displacements, in VASP, in the small cell (80 atoms): 282 s on 16 vCPUs (AMD EPYC).", "RPBE relaxation and displacements, in VASP, in the small cell (80 atoms): 506 s on 16 vCPUs (AMD EPYC).", "r²SCAN single point at another spin, in VASP, in the small cell (80 atoms): 135 s on 16 vCPUs (Intel Xeon)."]}